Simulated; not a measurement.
{"formula": "SrYGa3", "space_group": "Cmcm", "property": "orbital make-up of the electronic states", "method": {"name": "r²SCAN, with Löwdin's projections of the states", "program": "our DFT code", "known_error": "In our tests on 61 crystals, our DFT code and VASP agreed within 0.05 eV on a centre and 1 point on a share nine times in ten, but another choice of orbitals often changes a share by 10 to 60% of itself, and typically moves a centre by 0.1 eV, or by 0.3 for an early metal's d and 0.7 for a metal's p."}, "notes": ["Our DFT code projects the states on free atoms' orbitals, made orthogonal by Löwdin's method, and our own script averages over energy, so counts and shares are approximate.", "A shell's centre is the mean energy of the middle 80% of its filled states, over all its element's atoms, and its marks are the means around their 10% and 90% points. Its count includes its share of the bonds, so a formally empty shell has one too.", "Energies are from the Fermi level, and states are counted down to −17 eV. A shell may have gaps between its marks, so its centre is a mean and needn't be a level. Weight in a distant band can pull a mark far out, and the centre too.", "Densities of states are of both spins, and are converged to about 5%, except beside narrow peaks and in dips. Those at the Fermi level are averaged over about 0.1 eV, so beside a steep edge they take in its tail.", "The rest of the states lies in shells that aren't named, such as most elements' outer s, or in no orbital, as between the atoms. Most metals' empty p shells aren't projected on, so their neighbours' counts and shares take in part of that weight.", "The empty d shell of Sr is projected on for the shares, and not for the counts.", "The d shells of Sr and Y are wide enough to take in part of the neighbours' states, so their weight in the filled states and at the Fermi level can be too high."], "structure": {"cell": {"a": 4.275, "b": 27.294, "c": 4.232}, "sites": [["Sr", "4c", 0, 0.199, 0.25], ["Y", "4c", 0, 0.9346, 0.25], ["Ga", "4c", 0, 0.3418, 0.25], ["Ga", "4c", 0, 0.5222, 0.25], ["Ga", "4c", 0, 0.6104, 0.25]], "relaxed_in": "r²SCAN", "starting_structure": "a guess, made by putting other elements into a known structure and scaling its cell"}, "values": {"filled_shells": {"Y 4d": {"electrons_per_atom": 1.9, "centre_eV": -1.89, "lower_mark_eV": -6.8, "upper_mark_eV": -0.2}, "Ga 4s": {"electrons_per_atom": 1.1, "centre_eV": -6.61, "lower_mark_eV": -9.0, "upper_mark_eV": -2.8}, "Ga 4p": {"electrons_per_atom": 2.6, "centre_eV": -2.31, "lower_mark_eV": -6.6, "upper_mark_eV": -0.5}}, "states_at_the_fermi_level_per_eV_per_atom": 0.41, "mean_states_per_eV_per_atom_in_ranges_from_the_fermi_level": {"−1.5 to 0 eV": 0.63, "−0.3 to 0 eV": 0.45, "0 to 0.3 eV": 0.39, "0 to 1.5 eV": 0.45}, "shares_at_the_fermi_level_percent": {"Ga 4p": 39, "Y 4d": 36, "Sr 4d": 19, "Ga 4s": 2, "the rest": 3}, "states_at_the_fermi_level_per_eV_per_atom_of_its_element": {"Sr 4d": 0.4, "Y 4d": 0.75, "Ga 4s": 0.011, "Ga 4p": 0.27}}, "ground_state": {"method": "r²SCAN", "program": "our DFT code", "energy_above_hull_meV_per_atom": 32, "magnetic_order": "none"}, "notes_on_the_results": {"notes": ["Within 1.5 eV of the Fermi level the density of states, per eV and atom and averaged over about 0.1 eV, is highest (0.80) at −1.05 eV. It stays above half of that from −2.53 to +0.03 eV, which reaches beyond those 1.5 eV. Within 1.5 eV of the Fermi level it is lowest (0.32) at +0.65 eV."]}, "run_times": {"this_property": ["Our DFT code, r²SCAN single point with density of states, 2 runs (10 atoms, 9×9×9 k-mesh, 16×16×16 k-mesh for the density of states): 68 to 86 s each on 16 vCPUs (AMD EPYC).", "Of these, the runs added for the analysis of the shells (methods run: r²SCAN) used 23 vCPU-minutes.", "Of these, the runs added for the analysis of the Fermi level (methods run: r²SCAN) used 18 vCPU-minutes.", "A calculation may also rest on runs that weren't added for it."]}}